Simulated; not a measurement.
{"property": "nucleation of a metal on a surface: a small cluster, flat against heaped", "metal": "Re", "atoms": 4, "substrate": "a free monolayer of MoS₂, with one top S in 16 missing", "series": ["Re clusters on a free monolayer of MoS₂, with one top S in 16 missing, by the number of atoms", "Clusters of 4 atoms on a free monolayer of MoS₂, with one top S in 16 missing, by the metal", "Clusters of 4 Re atoms, by the substrate"], "slab": "The sheet has the bulk crystal's lattice, and one atom is held so that it can't drift. Its cell has 47 atoms.", "method": "Plane-wave PAW DFT, with a dipole correction, a 2×2 k-mesh and 0.03 eV of Gaussian smearing, from which the energies are extrapolated to none. r²SCAN+rVV10 (cutoff 450 eV) chose the structures. PBEsol (420 eV) and rev-vdW-DF2 (420 eV) relaxed those again wherever they give a value, with no wider search. All are on r²SCAN+rVV10's lattice. HSE06+D3(BJ) (420 eV) gives single points on r²SCAN+rVV10's structures. In the DFT code each final energy had a search for lower electronic states with collinear spins, which doesn't try every magnetic order. There is no spin–orbit, zero-point or thermal term, and no vibrations were calculated. The free atom is in each method's lowest state, which needn't be the real atom's.", "search": "The learned potentials PET-MAD-S v1.6.0 and PET-OMat-S v1.0.0 (with D3) and a third one relaxed 450 random, grown and altered starts, and any that split or came within 4.3 Å of its periodic image was dropped. r²SCAN+rVV10 at 450 eV on a 1×1 k-mesh shifted off Γ began to relax 21 of their low structures, and went on with 6, of which 3 had the full settings. A potential also chose some of the relaxations' steps, but every structure here ends on DFT's own forces (at most 0.06 eV/Å, or 0.08 in the other relaxed methods).", "definitions": "A cluster is heaped if an atom sits on top of others, or stands over 1.2 Å above one and clearly further from the slab, so an upright one counts. Any other is called flat, and can be tilted, puckered or even three-dimensional. Either may be a saddle. One under which a bond of the slab has parted counts apart, as reacted. Reactions, alloying and defects weren't searched for. But for their difference, the energies are of the lower of flat and heaped, and a positive binding is a gain.", "known_errors": "This method missed our own marks against measurements. In r²SCAN+rVV10, dimers' binding on metals had a median error of 47% (0.09 eV; always guessing the measured median gives 34%), too strong in 6 of 14, with the right sign in 10 of 11 changes over 0.1 eV. Lone atoms' binding, nearly all on metals, had a median error of 26% (0.53 eV; always guessing the measured median gives 15%), too strong in 21 of 26, with the right sign in 48 of 62 changes over 0.1 eV. Whether the flat cluster of six is the lower gave the observed wetting in 50 of 59 pairs, and wrongly said 'wets' in 9 and 'does not wet' in 0, while guessing that metals alone are wetted gets 50. No nitride, silica or passivated face was among these. A search of twice the effort from another seed, on 25 random pairs of this sort, ended over 0.1 eV lower for 8 of 129 structures and as much higher for 1 (by at most 1.2 eV, or 11% of that one's binding against free atoms). It found 6 forms that the first hadn't, and missed 3. With a denser mesh (and a metal one layer thicker) or a wider sheet, the binding per atom of 12 clusters of four against free atoms moved by at most 0.09 eV (2%). Heaped less flat moved by at most 0.11 eV (10% of its mean size), but for one case whose new search missed the lowest heap, by 2.0 eV.", "doubts": ["The lone adatom sits in the cell's one vacancy, so a binding against lone adatoms or smaller clusters sets one cluster on one vacancy against parts that each have their own. It's far weaker than the binding of an atom that arrives over the perfect sheet, and a negative value doesn't mean that the atoms repel.", "Some of these results are doubtful; see the notes after them."], "note": "Its flat form's atoms differ in height by 1.5 Å, so that form isn't a level layer.", "energies_eV": {"heaped less flat, for the whole cluster (positive if flat is lower)": {"r²SCAN+rVV10": -1.53, "PBEsol": -1.85, "rev-vdW-DF2": -1.74, "HSE06+D3(BJ)": -1.48}, "binding per atom, against lone adatoms": {"r²SCAN+rVV10": 0.47, "PBEsol": 1.0, "rev-vdW-DF2": 0.89, "HSE06+D3(BJ)": -0.04}, "binding of the last atom, against a lone adatom": {"r²SCAN+rVV10": 1.9, "PBEsol": 2.63, "rev-vdW-DF2": 2.56}, "energy per atom over the bulk metal": {"r²SCAN+rVV10": 2.77, "PBEsol": 2.66, "rev-vdW-DF2": 2.59}, "binding per atom, against free atoms": {"r²SCAN+rVV10": 5.19, "PBEsol": 6.13, "rev-vdW-DF2": 5.49, "HSE06+D3(BJ)": 4.96}, "binding against two clusters, of 2 and 2 atoms": {"r²SCAN+rVV10": 2.45, "PBEsol": 2.65, "rev-vdW-DF2": 2.68, "HSE06+D3(BJ)": 2.38}}, "agreement_on_the_sign": {"heaped less flat, for the whole cluster (positive if flat is lower)": "all 4 methods agree", "binding per atom, against lone adatoms": "too close to tell, as a value is within 0.04 eV of zero"}, "reacted_over_the_lowest_intact_in_r²SCAN+rVV10_eV": -0.93, "structures_in_r²SCAN+rVV10": {"surface_cell_ang": [[12.69, 0.0], [-6.35, 10.99]], "flat": {"shape": "planar", "raised_atoms": 0, "distances_between_neighbours_ang": [2.27, 2.33, 2.33, 2.36, 2.81], "each_atom's_nearest_in_the_slab_ang": ["S 2.60, Mo 2.61, S 2.63, Mo 2.90", "S 2.35", "S 2.28, S 2.44", "S 2.34"], "heights_over_the_clean_slab's_highest_atom_but_H_ang": [0.42, 1.87, 1.22, 1.9], "largest_move_of_a_slab_atom_but_H_ang": 0.25, "bader_charge_e": 1.09, "atoms'_Hirshfeld_moments_muB": [0.0, 0.8, -0.8, -0.2], "moment_of_the_cell_muB": 0.0, "highest_filled_and_lowest_empty_level_on_the_mesh_from_the_vacuum_eV": [-4.56, -4.16], "binding_within_the_cluster_lifted_off_and_frozen_eV": 11.54, "binding_of_that_frozen_cluster_to_the_slab_eV": 7.69, "distance_to_its_periodic_image_ang": 9.5, "atoms_from_its_middle_ang": ["Re -0.24 -1.06 -0.93", "Re 1.56 -0.72 0.52", "Re -1.74 0.54 -0.13", "Re 0.41 1.24 0.54"], "nearest_slab_atoms_ang": ["S -1.99 2.40 -1.43", "S 1.15 2.23 -1.44", "S 2.80 -0.47 -1.47", "S -3.56 -0.37 -1.48", "S -1.88 -3.00 -1.47", "Mo -0.34 -2.31 -3.21", "S 1.24 -3.15 -1.54", "Mo 1.18 0.35 -3.03", "Mo -1.95 0.51 -3.08"]}, "heaped": {"shape": "three-dimensional", "raised_atoms": 1, "distances_between_neighbours_ang": [2.28, 2.28, 2.34, 2.34, 2.77, 2.79], "each_atom's_nearest_in_the_slab_ang": ["S 2.35, S 2.42", "S 4.34", "S 2.35, S 2.42", "Mo 2.54, S 2.57, S 2.57, Mo 2.89, Mo 2.89"], "heights_over_the_clean_slab's_highest_atom_but_H_ang": [1.4, 2.98, 1.4, 0.3], "largest_move_of_a_slab_atom_but_H_ang": 0.3, "bader_charge_e": 0.95, "atoms'_Hirshfeld_moments_muB": [0.0, 0.0, 0.0, 0.0], "moment_of_the_cell_muB": 0.0, "highest_filled_and_lowest_empty_level_on_the_mesh_from_the_vacuum_eV": [-4.4, -3.77], "binding_within_the_cluster_lifted_off_and_frozen_eV": 11.67, "binding_of_that_frozen_cluster_to_the_slab_eV": 9.1, "distance_to_its_periodic_image_ang": 9.9, "atoms_from_its_middle_ang": ["Re 1.21 0.91 -0.12", "Re -0.23 0.13 1.46", "Re -0.18 -1.51 -0.12", "Re -0.81 0.47 -1.22"], "nearest_slab_atoms_ang": ["S 2.93 0.16 -1.55", "S 1.32 -2.62 -1.55", "S 1.35 2.90 -1.49", "S -1.83 -2.62 -1.49", "Mo -1.91 1.10 -3.41", "S -1.78 2.81 -1.66", "S -3.32 0.14 -1.66", "Mo -0.31 -1.65 -3.11", "Mo 1.28 1.10 -3.12"]}, "reacted": {"shape": "three-dimensional", "distances_between_neighbours_ang": [2.37, 2.52, 2.52, 2.77], "each_atom's_nearest_in_the_slab_ang": ["Mo 2.34, S 2.34", "S 2.32, S 2.46, Mo 2.53", "S 2.28, S 2.30, S 2.36", "S 2.24, S 2.43, Mo 2.56"], "heights_over_the_clean_slab's_highest_atom_but_H_ang": [0.28, 0.39, 1.41, 0.51], "slab_bonds_parted": {"Mo–S": 8}, "largest_move_of_a_slab_atom_but_H_ang": 2.71, "bader_charge_e": 1.62, "atoms'_Hirshfeld_moments_muB": [0.0, 0.0, 0.0, 0.0], "moment_of_the_cell_muB": 0.0, "highest_filled_and_lowest_empty_level_on_the_mesh_from_the_vacuum_eV": [-5.55, -4.88], "distance_to_its_periodic_image_ang": 8.3, "atoms_from_its_middle_ang": ["Re -0.95 -2.04 -0.37", "Re 1.33 -0.98 -0.25", "Re -0.48 0.45 0.76", "Re 0.11 2.56 -0.14"], "nearest_slab_atoms_ang": ["S -0.63 2.47 1.97", "S -2.53 -0.48 0.40", "S 1.18 -0.52 2.01", "Mo -2.03 -2.31 -2.43", "S 2.46 2.22 -0.61", "S 2.55 -3.09 -0.63", "Mo 1.07 -2.28 -2.41", "Mo 1.13 3.28 -2.37", "S 1.03 4.99 -0.66", "Mo -0.29 0.41 -2.01", "Mo 2.67 0.43 -2.23", "S -3.47 -3.20 -0.70", "S 4.14 -0.46 -0.54", "Mo -2.01 3.22 -1.98", "S -2.07 5.10 -0.51"]}}, "states_in_HSE06+D3(BJ)": {"flat": {"moment_of_the_cell_muB": 0.0, "highest_filled_and_lowest_empty_level_on_the_mesh_from_the_vacuum_eV": [-4.67, -3.88]}, "heaped": {"moment_of_the_cell_muB": 0.0, "highest_filled_and_lowest_empty_level_on_the_mesh_from_the_vacuum_eV": [-4.53, -3.56]}, "clean slab": {"band_edges_from_the_vacuum_on_a_3x3_mesh_through_Gamma_eV": [-6.25, -4.62]}, "D3's_part_of_heaped_less_flat_which_can_jump_with_coordination_eV": 0.13}, "lone_adatom": {"binding_against_the_free_atom_eV": {"r²SCAN+rVV10": 4.72, "PBEsol": 5.13, "rev-vdW-DF2": 4.6, "HSE06+D3(BJ)": 5.0}, "in_r²SCAN+rVV10": {"each_atom's_nearest_in_the_slab_ang": ["Mo 2.62, Mo 2.62, Mo 2.62"], "heights_over_the_clean_slab's_highest_atom_but_H_ang": [0.23], "largest_move_of_a_slab_atom_but_H_ang": 0.11, "bader_charge_e": 0.21, "atoms'_Hirshfeld_moments_muB": [2.7], "moment_of_the_cell_muB": 3.0, "highest_filled_and_lowest_empty_level_on_the_mesh_from_the_vacuum_eV": [-5.54, -4.0]}}, "free_atom's_unpaired_electrons": {"r²SCAN+rVV10": 5.0, "PBEsol": 5.0, "rev-vdW-DF2": 5.0, "HSE06+D3(BJ)": 5.0}, "bulk_metal_cohesive_energy_eV": {"r²SCAN+rVV10": 7.96, "PBEsol": 8.79, "rev-vdW-DF2": 8.08}, "clean_slab_in_r²SCAN+rVV10": {"band_edges_from_the_vacuum_on_a_3x3_mesh_through_Gamma_eV": [-6.02, -4.85]}, "other_runs": "Those of the lone adatom, the clean slab and the other references are in this pair's record of two atoms, and each smaller cluster's in its own.", "notes_on_the_results": {"doubts": ["With 2, 3 and 4 Re a reacted structure lies lower in r²SCAN+rVV10, so the intact ones that the energies use are only metastable.", "The program questioned the state or energy of the heaped cluster in HSE06+D3(BJ) (dispersion_reference_change)."]}, "run_times": ["relaxations with a learned potential, and not DFT, 5 runs (51 atoms): 1 to 20 s each on one shared H100.", "search for a cluster's structures on the learned potential PET-MAD-S v1.6.0 (51 atoms): 304 s on 8 vCPUs (AMD EPYC).", "search for a cluster's structures on the learned potential PET-OMat-S v1.0.0 (51 atoms): 212 s on 8 vCPUs (AMD EPYC).", "r²SCAN+rVV10 points of a first look at a cluster, in the DFT code, 12 runs (51 atoms): 14 to 18 s each on one H100.", "r²SCAN+rVV10 points of a first look at a cluster (first steps chosen on PET-OMat-S v1.0.0, corrected to them), in the DFT code, 6 runs (51 atoms): 20 to 26 s each on one H100.", "r²SCAN+rVV10 points of a first look at a cluster (first steps chosen on PET-MAD-S v1.6.0, corrected to them), in the DFT code, 3 runs (51 atoms): 22 to 25 s each on one H100.", "r²SCAN+rVV10 points that relax a cluster, in the DFT code, 4 runs (51 atoms): 9 to 16 s each on one H100.", "r²SCAN+rVV10 points that relax a cluster (first steps chosen on PET-MAD-S v1.6.0, corrected to them), in the DFT code (51 atoms): 26 s on one H100.", "r²SCAN+rVV10 points that relax a cluster (first steps chosen on PET-OMat-S v1.0.0, corrected to them), in the DFT code (51 atoms): 28 s on one H100.", "r²SCAN+rVV10 points that relax a cluster, with the search for lower states, in the DFT code, 3 runs (51 atoms): 24 to 56 s each on one H100.", "PBEsol points that relax a cluster, with the search for lower states, in the DFT code, 2 runs (51 atoms): 18 to 20 s each on one H100.", "rev-vdW-DF2 points that relax a cluster, with the search for lower states, in the DFT code, 2 runs (51 atoms): 17 to 21 s each on one H100.", "HSE06+D3(BJ) single point of a cluster on its slab, with the search for lower states, in the DFT code, 2 runs (51 atoms): 39 to 61 s each on one H100.", "r²SCAN+rVV10 single points of a cluster lifted off its slab, with the search for lower states, in the DFT code, 2 runs (4 atoms): 15 to 20 s each on one H100."]}